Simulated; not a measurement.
{"series": "Adsorption of OHx on amorphous Al₂O₃ with 7.2 F per nm²", "what_changes": "the number of H", "about": "These values are gathered from the members' own records, and the series may have further members that aren't given here. A pair of members is compared in the methods that have both. The methods disagree on it if two put it in opposite orders, each by more than any stated margin, and it's otherwise too close to tell if one is within that margin. Signs are counted likewise. A percentage is null where the mean size is within the margin. Agreement between methods doesn't show that they're right.", "quantities": [{"quantity": "adsorption energy, in eV", "methods_and_checks": ["Plane-wave PAW DFT, with one adsorbate in a periodic slab's cell. A learned potential proposed the poses, r²SCAN+rVV10 relaxed the best, and the other functionals took its lowest structure, which they relaxed again on metals and left as it was elsewhere, so another form may be lower in them. Each value is for the lowest structure found in which the adsorbate stays whole, counted from the clean slab and the free adsorbate, and is negative for binding. A member that reacted in every start, or in effect in its lowest structure, is missing. Reactions weren't searched for and no barrier was calculated, so a member with no remark on a lower product may be only metastable too. Members can also differ in their cell, as each one's coverage shows, and unlike surfaces in their slab's thickness and in how fully they're ended."], "members": [{"member": "O", "note": "0.9 per nm²; O bonded to the surface's Al at 1.83 Å, with 1 Al–O bond of the slab opened, reaching below the outermost atoms; counted from a metastable form of the clean slab; its class is unchecked against measurements", "r²SCAN+rVV10": -2.16, "rev-vdW-DF2": -2.48, "RPBE-D3": -2.07, "HSE06-D3": -1.99, "ωB97M-V": -2.08}, {"member": "OH", "note": "0.9 per nm²; O bonded to the surface's Al at 1.83 Å, hydrogen-bonded, reaching below the outermost atoms; counted from a metastable form of the clean slab; its class is unchecked against measurements", "r²SCAN+rVV10": -2.11, "rev-vdW-DF2": -2.17, "RPBE-D3": -1.74, "HSE06-D3": -1.82, "ωB97M-V": -1.63}, {"member": "H2O", "note": "0.9 per nm²; O bonded to the surface's Al at 1.95 Å, hydrogen-bonded, with 1 Al–F bond of the slab opened; counted from a metastable form of the clean slab; its class is unchecked against measurements", "r²SCAN+rVV10": -1.39, "rev-vdW-DF2": -1.27, "RPBE-D3": -1.21, "HSE06-D3": -1.32, "ωB97M-V": -1.35}], "agreement": {"margin": 0.05, "all methods": {"on_each_member's_sign": {"agree": 3, "disagree": 0}, "on_each_pair's_order": {"agree": 2, "disagree": 0, "too_close_to_tell": 1}}, "rev-vdW-DF2 against r²SCAN+rVV10": {"on_each_member's_sign": {"agree": 3, "disagree": 0}, "on_each_pair's_order": {"agree": 2, "disagree": 0, "too_close_to_tell": 1}, "mean_difference": -0.0867, "mean_absolute_difference_as_percent_of_the_mean_size": 8.8, "mean_absolute_difference_in_changes_between_members_as_percent_of_their_mean_size": 57.1}, "RPBE-D3 against r²SCAN+rVV10": {"on_each_member's_sign": {"agree": 3, "disagree": 0}, "on_each_pair's_order": {"agree": 2, "disagree": 0, "too_close_to_tell": 1}, "mean_difference": 0.213, "mean_absolute_difference_as_percent_of_the_mean_size": 11.3, "mean_absolute_difference_in_changes_between_members_as_percent_of_their_mean_size": 36.4}, "HSE06-D3 against r²SCAN+rVV10": {"on_each_member's_sign": {"agree": 3, "disagree": 0}, "on_each_pair's_order": {"agree": 2, "disagree": 0, "too_close_to_tell": 1}, "mean_difference": 0.177, "mean_absolute_difference_as_percent_of_the_mean_size": 9.4, "mean_absolute_difference_in_changes_between_members_as_percent_of_their_mean_size": 28.6}, "ωB97M-V against r²SCAN+rVV10": {"on_each_member's_sign": {"agree": 3, "disagree": 0}, "on_each_pair's_order": {"agree": 2, "disagree": 0, "too_close_to_tell": 1}, "mean_difference": 0.2, "mean_absolute_difference_as_percent_of_the_mean_size": 10.6, "mean_absolute_difference_in_changes_between_members_as_percent_of_their_mean_size": 57.1}}}]}